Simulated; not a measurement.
{"property": "segregation of a dopant, solute or vacancy to a planar fault", "host": "Ta", "host_structure": "bcc", "fault": "top of the slip by 1/2[1 -1 1] on (1 1 0)", "guest": "Si on a site of Ta", "series": ["Guests on sites of Ta at the top of the slip by 1/2[1 -1 1] on (1 1 0) in bcc Ta"], "definition": "A segregation energy is that of the cell with the guest at a site, less that with it at the reference, 10.6 Å from the fault's middle. A negative one means that the fault binds the guest. The crystal has slipped by 0.50 of the vector, where its energy is highest, so a negative one lowers the barrier to slip.", "method": "r²SCAN, with plane waves and PAW, in a fixed periodic cell of 108 sites, in which the faults lie 21 Å apart and the guest 9.3 Å from its images. The learned potential PET-MAD, which knows no charge, relaxed 15 starts, with the guest or its neighbours pushed off each site. r²SCAN relaxed every atom, from each ideal site, keeping each start's symmetry, with each atomic plane's centre held sideways. The plane waves faded out smoothly about a cutoff of 330 eV, with Gaussian smearing of 0.2 eV, and energies are taken to zero width. It was relaxed on 4×3×1 k-points, and its energy is on 7×6×2 (generalised). The DFT code's search for lower electronic states ran on each final structure, on the coarser mesh, and included magnetic ones. PBEsol and RPBE repeated the main sites as single points on r²SCAN's structures, at 300 and 300 eV. The structures were scaled by 0.993 for PBEsol and 1.010 for RPBE, which brings the pure host to that functional's own volume. There is no spin–orbit coupling, and no vibration or temperature. Neighbours are listed out to 3.49 Å, or to 1.22 times the nearest one's distance if that is more.", "known_errors": "These segregation energies haven't been checked against measurements. Wider or longer cells, or denser k-meshes, moved the energies of ten substitutional solutes in nonmagnetic elemental metals by 0.005 eV (5%) on average, and at most by 0.02. Larger cells weren't tried in compounds. A search with three times the starts and no symmetry changed one of 13 cases drawn at random, none of them an interstitial, by over 0.01 eV. That was Ni in TiN, by 0.06, which can leave its site in several directions. A metal's expansion is an estimate, corrected by the finer mesh's stress and a guessed stiffness, and can differ by 0.05 Å from its relaxed structure's.", "segregation_energy_on_the_site_nearest_the_fault's_middle_eV": {"r2SCAN": -0.377, "PBEsol": -0.342, "RPBE": -0.361}, "agreement": "The methods agree on the sign. They span 0.035, or 10% of their mean size.", "sites": [{"height_ang": -1.24, "segregation_energy_eV": {"r2SCAN": -0.377, "PBEsol": -0.342, "RPBE": -0.361}, "r2SCAN": {"without_the_guest": {"neighbours_ang": "6 Ta at 2.863, 2 Ta at 2.870, 2 Ta at 3.305, 2 Ta at 3.312", "bader_charge_e": -0.02}, "neighbours_ang": "1 Ta at 2.725, 1 Ta at 2.736, 2 Ta at 2.752, 1 Ta at 2.840, 1 Ta at 2.845, 1 Ta at 2.893, 1 Ta at 2.901, 1 Ta at 3.143, 1 Ta at 3.159, 1 Ta at 3.300, 1 Ta at 3.319", "move_off_the_site_ang": 0.21, "bader_charge_e": -1.17, "segregation_on_the_coarser_mesh_eV": -0.356}}, {"height_ang": -3.59, "segregation_energy_eV": {"r2SCAN": 0.09, "PBEsol": 0.094, "RPBE": 0.081}, "r2SCAN": {"without_the_guest": {"neighbours_ang": "2 Ta at 2.848, 4 Ta at 2.862, 2 Ta at 2.870, 2 Ta at 3.292, 2 Ta at 3.305, 2 Ta at 3.312", "bader_charge_e": 0.02}, "neighbours_ang": "1 Ta at 2.816, 1 Ta at 2.822, 1 Ta at 2.836, 2 Ta at 2.847, 1 Ta at 2.853, 1 Ta at 2.882, 1 Ta at 2.887, 1 Ta at 3.245, 1 Ta at 3.260, 1 Ta at 3.276, 1 Ta at 3.298, 1 Ta at 3.336, 1 Ta at 3.348", "move_off_the_site_ang": 0.04, "bader_charge_e": -1.1, "segregation_on_the_coarser_mesh_eV": 0.085}}, {"height_ang": -5.91, "segregation_energy_eV": {"r2SCAN": 0.063}, "r2SCAN": {"without_the_guest": {"neighbours_ang": "2 Ta at 2.848, 4 Ta at 2.862, 2 Ta at 2.867, 2 Ta at 3.292, 4 Ta at 3.307", "bader_charge_e": 0.01}, "neighbours_ang": "5 Ta at 2.837, 2 Ta at 2.841, 1 Ta at 2.854, 1 Ta at 3.284, 2 Ta at 3.292, 2 Ta at 3.297, 1 Ta at 3.312", "move_off_the_site_ang": 0.02, "bader_charge_e": -1.12, "segregation_on_the_coarser_mesh_eV": 0.077}}, {"height_ang": -8.25, "segregation_energy_eV": {"r2SCAN": 0.011}, "r2SCAN": {"without_the_guest": {"neighbours_ang": "6 Ta at 2.862, 2 Ta at 2.867, 6 Ta at 3.306", "bader_charge_e": 0.0}, "neighbours_ang": "2 Ta at 2.841, 3 Ta at 2.845, 3 Ta at 2.850, 2 Ta at 3.292, 3 Ta at 3.303, 1 Ta at 3.312", "move_off_the_site_ang": 0.01, "bader_charge_e": -1.13, "segregation_on_the_coarser_mesh_eV": 0.025}}, {"height_ang": -10.59, "role": "the reference", "stands_at_eV": 0.0, "r2SCAN": {"without_the_guest": {"neighbours_ang": "8 Ta at 2.862, 6 Ta at 3.305", "bader_charge_e": 0.0}, "neighbours_ang": "6 Ta at 2.844, 2 Ta at 2.849, 6 Ta at 3.299", "move_off_the_site_ang": 0.0, "bader_charge_e": -1.13}}], "change_in_the_fault's_energy_for_each_percent_of_those_sites_mJ_per_m2": {"about": "It's an estimate for dilute guests spread at random, with no segregation. One part sums the energies on the 6 atomic planes of Ta nearest the fault, and is uncertain by about 1.4, from the reference alone. The other is from the fault's own stress, as each per cent changes the lattice by −0.089%, taken as alike along all axes.", "r2SCAN": -10.4, "its_parts": {"from_the_sites": -9.3, "from_the_lattice": -1.0}}, "relaxation_volume_at_the_reference_from_the_cell's_pressure_r2SCAN_ang3": -4.8, "clean_fault_r2SCAN": {"energy_mJ_per_m2": 765, "expansion_along_the_normal_ang": 0.14, "volume_for_each_site_ang3": 18.17}, "perfect_crystal_r2SCAN": {"space_group": "Im-3m (229)", "unstrained_cell_to_which_the_indices_refer": {"a_ang": 3.305, "b_ang": 3.305, "c_ang": 3.305, "alpha": 90.0, "beta": 90.0, "gamma": 90.0}, "bulk_modulus_at_fixed_shape_and_sites_GPa": 200}, "structures_r2SCAN": {"about": "The atoms are those nearest the guest, in Å from it, with z along the fault's normal.", "cell_ang": [[7.633, -5.397, 0.0], [1.908, 10.794, 0.0], [-1.431, 0.0, 21.175]], "at_a_height_of_-1.24_ang": ["Si 0.000 0.000 0.000", "Ta 0.905 -2.559 0.240", "Ta -0.910 2.569 0.243", "Ta -0.982 -1.356 -2.181", "Ta 0.978 1.377 -2.176", "Ta 2.835 0.000 0.170", "Ta -2.840 0.017 0.162", "Ta 1.366 0.040 2.549", "Ta -1.385 -0.011 2.549", "Ta 1.882 -1.329 -2.138", "Ta -1.891 1.350 -2.140", "Ta -1.923 -2.673 0.224", "Ta 1.915 2.701 0.230", "Ta -0.492 -2.784 2.716", "Ta 0.485 2.799 2.723", "Ta 2.364 -2.685 2.675", "Ta -0.003 0.011 -4.482", "Ta -2.371 2.715 2.675", "Ta -0.008 -4.034 -2.107", "Ta 0.000 4.052 -2.103", "Ta 3.825 1.363 -2.130", "Ta -3.832 -1.343 -2.134", "Ta -3.820 2.705 0.226", "Ta -4.241 0.007 2.673", "Ta -3.347 -2.701 2.701", "Ta 3.342 2.711 2.706", "Ta 0.488 -1.332 4.991", "Ta -0.492 1.346 4.990", "Ta 0.943 -2.682 -4.441", "Ta -0.948 2.702 -4.439"], "at_the_reference": ["Si 0.000 0.000 0.000", "Ta 0.950 1.341 -2.320", "Ta -0.950 -1.341 2.320", "Ta 2.844 -0.006 -0.002", "Ta -2.844 0.006 0.002", "Ta 0.949 1.341 2.322", "Ta -0.949 -1.341 -2.322", "Ta -0.954 2.685 0.000", "Ta 0.954 -2.685 0.000", "Ta 1.903 2.693 0.000", "Ta -1.903 -2.693 0.000", "Ta -1.906 1.349 -2.332", "Ta 1.906 -1.349 2.332", "Ta -1.907 1.351 2.331", "Ta 1.907 -1.351 -2.331", "Ta 0.000 0.001 -4.664", "Ta 0.000 -0.001 4.664", "Ta 3.813 1.340 2.327", "Ta -3.813 -1.340 -2.327", "Ta -0.007 4.045 -2.326", "Ta 3.814 1.342 -2.328", "Ta -3.814 -1.342 2.328", "Ta 0.007 -4.045 2.326", "Ta -0.007 4.046 2.327", "Ta 0.007 -4.046 -2.327", "Ta 3.816 -2.699 0.000"]}, "run_times": ["r²SCAN relaxation of the perfect crystal, in the DFT code (1 atoms): 18 s on 8 vCPUs (AMD EPYC).", "r²SCAN single points of the perfect crystal, in the DFT code (9 atoms): 131 s on 8 vCPUs (AMD EPYC).", "r²SCAN relaxations and single points along a slip, in the DFT code (9 atoms): 742 s on 16 vCPUs (AMD EPYC).", "a search of a guest's sites and forms on the learned potential PET-MAD (108 atoms): 39 s on 16 vCPUs (AMD EPYC).", "r²SCAN runs of the wide cell without a guest, in the DFT code, 2 runs (108 atoms): 407 to 974 s each on 16 vCPUs (AMD EPYC, Intel Xeon).", "r²SCAN relaxation and single point of a guest at one site, in the DFT code, 5 runs (108 atoms): 2,548 to 8,453 s each on 16 vCPUs (AMD EPYC, Intel Xeon).", "PBEsol search for the perfect crystal's volume, in the DFT code (1 atoms): 7 s on 8 vCPUs (AMD EPYC).", "PBEsol single points on r²SCAN's structures, in the DFT code, 3 runs (108 atoms): 1,036 to 1,460 s each on 16 vCPUs (AMD EPYC, Intel Xeon 6975P-C).", "RPBE search for the perfect crystal's volume, in the DFT code (1 atoms): 6 s on 8 vCPUs (AMD EPYC).", "RPBE single points on r²SCAN's structures, in the DFT code, 3 runs (108 atoms): 1,498 to 1,540 s each on 16 vCPUs (Intel Xeon)."]}